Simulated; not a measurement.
{"series": "The 180° wall on (21-30), an IDB* with a kink every 2½ cells, whose step moves those kinks, in AlN, with Si in place of Al, with a charge of +1, at (0.333, 0.667, 0) of the non-polar parent's cell", "what_changes": "the biaxial strain", "about": "These values are gathered from the members' own records, and the series may have further members that aren't given here. A pair of members is compared in the methods that have both. The methods disagree on it if two put it in opposite orders, each by more than any stated margin, and it's otherwise too close to tell if one is within that margin. Signs are counted likewise. A percentage is null where the mean size is within the margin. Agreement between methods doesn't show that they're right.", "quantities": [{"quantity": "the defect's binding energy to the wall, in eV", "methods_and_checks": ["Plane-wave PAW DFT at 0 K in the DFT code. The structures are r²SCAN+rVV10's, and the other methods are single points on those, scaled to their own lattices. No measured binding energy was found. In cells of 1.5 to 2.25 times the area, those of 54 cases in wurtzites changed on average by 7% of their mean size (one more took another form), three in PbTiO₃ by 27% and nine in HfO₂ by 23%."], "members": [{"member": "−2%", "r²SCAN+rVV10": 0.105, "r²SCAN": 0.104, "PBEsol": 0.102, "LDA": 0.103, "HSE06": 0.106}, {"member": "0%", "r²SCAN+rVV10": 0.094, "r²SCAN": 0.093, "PBEsol": 0.091, "LDA": 0.092, "HSE06": 0.095}, {"member": "+2%", "r²SCAN+rVV10": 0.082, "r²SCAN": 0.082, "PBEsol": 0.079, "LDA": 0.08, "HSE06": 0.083}, {"member": "+4%", "r²SCAN+rVV10": 0.07, "r²SCAN": 0.071, "PBEsol": 0.067, "LDA": 0.067, "HSE06": 0.071}], "agreement": {"margin": 0.02, "all methods": {"on_each_member's_sign": {"agree": 4, "disagree": 0}, "on_each_pair's_order": {"agree": 3, "disagree": 0, "too_close_to_tell": 3}}, "r²SCAN against r²SCAN+rVV10": {"on_each_member's_sign": {"agree": 4, "disagree": 0}, "on_each_pair's_order": {"agree": 3, "disagree": 0, "too_close_to_tell": 3}, "mean_difference": -0.00025, "mean_absolute_difference_as_percent_of_the_mean_size": 0.9, "mean_absolute_difference_in_changes_between_members_as_percent_of_their_mean_size": null}, "PBEsol against r²SCAN+rVV10": {"on_each_member's_sign": {"agree": 4, "disagree": 0}, "on_each_pair's_order": {"agree": 3, "disagree": 0, "too_close_to_tell": 3}, "mean_difference": -0.003, "mean_absolute_difference_as_percent_of_the_mean_size": 3.4, "mean_absolute_difference_in_changes_between_members_as_percent_of_their_mean_size": null}, "LDA against r²SCAN+rVV10": {"on_each_member's_sign": {"agree": 4, "disagree": 0}, "on_each_pair's_order": {"agree": 3, "disagree": 0, "too_close_to_tell": 3}, "mean_difference": -0.00225, "mean_absolute_difference_as_percent_of_the_mean_size": 2.6, "mean_absolute_difference_in_changes_between_members_as_percent_of_their_mean_size": null}, "HSE06 against r²SCAN+rVV10": {"on_each_member's_sign": {"agree": 4, "disagree": 0}, "on_each_pair's_order": {"agree": 3, "disagree": 0, "too_close_to_tell": 3}, "mean_difference": 0.001, "mean_absolute_difference_as_percent_of_the_mean_size": 1.1, "mean_absolute_difference_in_changes_between_members_as_percent_of_their_mean_size": null}}}, {"quantity": "the barrier of the step through the defect, as the mean of its two directions, less the clean wall's, in eV", "methods_and_checks": ["Plane-wave PAW DFT at 0 K in the DFT code. The structures are r²SCAN+rVV10's, and the other methods are single points on those, scaled to their own lattices. These barriers are for a periodic cell, and none has been checked against a measurement. In AlN eight defects' effects on one changed by 100% of their mean size, on average, in a cell of twice the area."], "members": [{"member": "−2%", "r²SCAN+rVV10": 0.579, "r²SCAN": 0.583, "PBEsol": 0.536, "LDA": 0.541, "HSE06": 0.6}, {"member": "0%", "r²SCAN+rVV10": 0.583, "r²SCAN": 0.588, "PBEsol": 0.539, "LDA": 0.544, "HSE06": 0.605}, {"member": "+2%", "r²SCAN+rVV10": 0.579, "r²SCAN": 0.584, "PBEsol": 0.531, "LDA": 0.535, "HSE06": 0.599}, {"member": "+4%", "r²SCAN+rVV10": 0.567, "r²SCAN": 0.573, "PBEsol": 0.512, "LDA": 0.515, "HSE06": 0.584}], "agreement": {"margin": 0.02, "all methods": {"on_each_member's_sign": {"agree": 4, "disagree": 0}, "on_each_pair's_order": {"agree": 0, "disagree": 0, "too_close_to_tell": 6}}, "r²SCAN against r²SCAN+rVV10": {"on_each_member's_sign": {"agree": 4, "disagree": 0}, "on_each_pair's_order": {"agree": 0, "disagree": 0, "too_close_to_tell": 6}, "mean_difference": 0.005, "mean_absolute_difference_as_percent_of_the_mean_size": 0.9, "mean_absolute_difference_in_changes_between_members_as_percent_of_their_mean_size": null}, "PBEsol against r²SCAN+rVV10": {"on_each_member's_sign": {"agree": 4, "disagree": 0}, "on_each_pair's_order": {"agree": 0, "disagree": 0, "too_close_to_tell": 6}, "mean_difference": -0.0475, "mean_absolute_difference_as_percent_of_the_mean_size": 8.2, "mean_absolute_difference_in_changes_between_members_as_percent_of_their_mean_size": null}, "LDA against r²SCAN+rVV10": {"on_each_member's_sign": {"agree": 4, "disagree": 0}, "on_each_pair's_order": {"agree": 0, "disagree": 0, "too_close_to_tell": 6}, "mean_difference": -0.0432, "mean_absolute_difference_as_percent_of_the_mean_size": 7.5, "mean_absolute_difference_in_changes_between_members_as_percent_of_their_mean_size": null}, "HSE06 against r²SCAN+rVV10": {"on_each_member's_sign": {"agree": 4, "disagree": 0}, "on_each_pair's_order": {"agree": 0, "disagree": 0, "too_close_to_tell": 6}, "mean_difference": 0.02, "mean_absolute_difference_as_percent_of_the_mean_size": 3.5, "mean_absolute_difference_in_changes_between_members_as_percent_of_their_mean_size": null}}}, {"quantity": "the highest climb to pass the defect, in the harder direction, less the clean wall's barrier, in eV", "methods_and_checks": ["Plane-wave PAW DFT at 0 K in the DFT code. The structures are r²SCAN+rVV10's, and the other methods are single points on those, scaled to their own lattices. These barriers are for a periodic cell, and none has been checked against a measurement. In AlN eight defects' effects on one changed by 100% of their mean size, on average, in a cell of twice the area."], "members": [{"member": "−2%", "r²SCAN+rVV10": 0.612, "r²SCAN": 0.613, "PBEsol": 0.574, "LDA": 0.583, "HSE06": 0.633}, {"member": "0%", "r²SCAN+rVV10": 0.645, "r²SCAN": 0.646, "PBEsol": 0.604, "LDA": 0.614, "HSE06": 0.666}, {"member": "+2%", "r²SCAN+rVV10": 0.664, "r²SCAN": 0.665, "PBEsol": 0.617, "LDA": 0.626, "HSE06": 0.683}, {"member": "+4%", "r²SCAN+rVV10": 0.67, "r²SCAN": 0.673, "PBEsol": 0.615, "LDA": 0.622, "HSE06": 0.687}], "agreement": {"margin": 0.02, "all methods": {"on_each_member's_sign": {"agree": 4, "disagree": 0}, "on_each_pair's_order": {"agree": 3, "disagree": 0, "too_close_to_tell": 3}}, "r²SCAN against r²SCAN+rVV10": {"on_each_member's_sign": {"agree": 4, "disagree": 0}, "on_each_pair's_order": {"agree": 4, "disagree": 0, "too_close_to_tell": 2}, "mean_difference": 0.0015, "mean_absolute_difference_as_percent_of_the_mean_size": 0.2, "mean_absolute_difference_in_changes_between_members_as_percent_of_their_mean_size": 3.1}, "PBEsol against r²SCAN+rVV10": {"on_each_member's_sign": {"agree": 4, "disagree": 0}, "on_each_pair's_order": {"agree": 3, "disagree": 0, "too_close_to_tell": 3}, "mean_difference": -0.0453, "mean_absolute_difference_as_percent_of_the_mean_size": 7.0, "mean_absolute_difference_in_changes_between_members_as_percent_of_their_mean_size": 29.5}, "LDA against r²SCAN+rVV10": {"on_each_member's_sign": {"agree": 4, "disagree": 0}, "on_each_pair's_order": {"agree": 3, "disagree": 0, "too_close_to_tell": 3}, "mean_difference": -0.0365, "mean_absolute_difference_as_percent_of_the_mean_size": 5.6, "mean_absolute_difference_in_changes_between_members_as_percent_of_their_mean_size": 33.2}, "HSE06 against r²SCAN+rVV10": {"on_each_member's_sign": {"agree": 4, "disagree": 0}, "on_each_pair's_order": {"agree": 4, "disagree": 0, "too_close_to_tell": 2}, "mean_difference": 0.0195, "mean_absolute_difference_as_percent_of_the_mean_size": 3.0, "mean_absolute_difference_in_changes_between_members_as_percent_of_their_mean_size": 7.3}}}]}